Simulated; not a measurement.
{"formula": "GaSnO(BO3)", "space_group": "Pnma", "property": "phonon spectrum", "method": {"name": "harmonic phonons by finite displacements in r²SCAN", "program": "The DFT code for the forces and phonopy 4.13 for the interpolation, with our own scripts for the force constants and sums", "known_error": "In our tests of r²SCAN on insulators without moments, the highest optical frequency at Γ, without any longitudinal shift, was typically 1.3% from the measured one (91 crystals) and the entropy at 298 K 1.2% (62), with nine in ten within about 6 and 4%, but one soft polar mode was 30% too low."}, "notes": ["The force constants are from frozen waves at 8 distinct wavevectors, on a superlattice that is at least 11 Å across.", "The LO–TO splitting is from Born charges and ε∞ found by perturbation theory with r²SCAN.", "The sums over the modes are given whether or not the crystal survives to each temperature, and leave out anharmonicity and thermal expansion.", "An instability between the calculated wavevectors could be missed, as could a weak one to a uniform strain.", "The Debye temperature is that of a Debye spectrum with the same mean frequency, and can lie far from the usual one, which rests on the sound waves.", "The dispersion's lines are in the reciprocal axes of the conventional cell, and run from Γ up to the wave that doubles the primitive cell. A point with * is interpolated, which is least sure for the lowest branches, and can make a real mode imaginary. At ζ = 0 the longitudinal modes have their shift for that direction.", "Wavevectors q are in the reciprocal axes of the conventional cell.", "The values leave out spin–orbit coupling.", "The remaining notes are on the crystal's structure and ground state.", "The gap in r²SCAN is typically 20 to 30% too narrow, by our tests."], "values": {"has_imaginary_modes": false, "highest_frequency_cm-1": 1347, "optical_frequencies_at_gamma_cm-1": [84, 88, 100, 101, 101, 106, 107, 107, 120, 124, 129, 152, 157, 160, 161, 195, 207, 208, 210, 219, 222, 224, 229, 241, 244, 254, 256, 287, 305, 314, 316, 320, 321, 324, 329, 332, 335, 335, 343, 353, 371, 374, 383, 394, 408, 410, 425, 440, 459, 509, 511, 544, 558, 561, 572, 582, 588, 646, 646, 647, 650, 654, 663, 678, 690, 692, 693, 694, 717, 951, 956, 963, 964, 1222, 1228, 1231, 1232, 1252, 1282, 1286, 1347], "frequencies_at_zone_boundary_cm-1": {"q = (1/2, 0, 1/2)": [49, 49, 78, 78, 99, 99, 101, 101, 101, 101, 112, 112, 140, 140, 141, 141, 160, 160, 203, 203, 203, 203, 221, 221, 224, 224, 236, 236, 274, 274, 295, 295, 311, 311, 320, 320, 330, 330, 340, 340, 363, 363, 363, 363, 390, 390, 394, 394, 405, 405, 461, 461, 531, 531, 534, 534, 572, 572, 588, 588, 652, 652, 655, 655, 671, 671, 676, 676, 690, 690, 712, 712, 958, 958, 961, 961, 1227, 1227, 1229, 1229, 1285, 1285, 1318, 1318], "q = (0, 0, 1/2)": [64, 64, 70, 70, 86, 86, 100, 100, 113, 113, 114, 114, 132, 132, 141, 141, 160, 160, 203, 203, 207, 207, 211, 211, 217, 217, 239, 239, 279, 279, 290, 290, 316, 316, 326, 326, 329, 329, 336, 336, 337, 337, 380, 380, 383, 383, 407, 407, 408, 408, 469, 469, 531, 531, 532, 532, 580, 580, 582, 582, 645, 645, 651, 651, 657, 657, 686, 686, 691, 691, 717, 717, 957, 957, 960, 960, 1226, 1226, 1230, 1230, 1269, 1269, 1336, 1336], "q = (1/2, 0, 0)": [71, 71, 71, 71, 82, 82, 100, 100, 107, 107, 113, 113, 137, 137, 159, 159, 159, 159, 208, 208, 208, 208, 215, 215, 215, 215, 242, 242, 269, 269, 282, 282, 319, 319, 323, 323, 328, 328, 334, 334, 363, 363, 375, 375, 388, 388, 403, 403, 407, 407, 462, 462, 533, 533, 538, 538, 570, 570, 583, 583, 649, 649, 658, 658, 666, 666, 680, 680, 687, 687, 715, 715, 954, 954, 964, 964, 1225, 1225, 1232, 1232, 1270, 1270, 1333, 1333], "q = (0, 1/2, 0)": [73, 73, 88, 88, 93, 93, 112, 112, 117, 117, 122, 122, 146, 146, 150, 150, 176, 176, 193, 193, 208, 208, 232, 232, 242, 242, 244, 244, 255, 255, 277, 277, 286, 286, 312, 312, 313, 313, 327, 327, 358, 358, 361, 361, 399, 399, 401, 401, 417, 417, 455, 455, 542, 542, 550, 550, 573, 573, 595, 595, 647, 647, 648, 648, 670, 670, 678, 678, 691, 691, 694, 694, 957, 957, 961, 961, 1236, 1236, 1244, 1244, 1308, 1308, 1312, 1312], "q = (0, 1/2, 1/2)": [77, 77, 81, 81, 93, 93, 113, 113, 118, 118, 132, 132, 142, 142, 146, 146, 157, 157, 196, 196, 228, 228, 232, 232, 233, 233, 256, 256, 260, 260, 263, 263, 292, 292, 300, 300, 323, 323, 326, 326, 340, 340, 366, 366, 391, 391, 403, 403, 422, 422, 464, 464, 531, 531, 559, 559, 580, 580, 583, 583, 647, 647, 648, 648, 668, 668, 679, 679, 693, 693, 696, 696, 957, 957, 961, 961, 1231, 1231, 1252, 1252, 1274, 1274, 1343, 1343], "q = (1/2, 1/2, 0)": [89, 89, 89, 89, 96, 96, 96, 96, 124, 124, 124, 124, 144, 144, 144, 144, 188, 188, 188, 188, 226, 226, 226, 226, 240, 240, 240, 240, 259, 259, 259, 259, 304, 304, 304, 304, 325, 325, 325, 325, 351, 351, 351, 351, 416, 416, 416, 416, 427, 427, 427, 427, 547, 547, 547, 547, 581, 581, 581, 581, 653, 653, 653, 653, 673, 673, 673, 673, 690, 690, 690, 690, 959, 959, 959, 959, 1245, 1245, 1245, 1245, 1300, 1300, 1300, 1300], "q = (1/2, 1/2, 1/2)": [90, 90, 90, 90, 99, 99, 99, 99, 123, 123, 123, 123, 149, 149, 149, 149, 175, 175, 175, 175, 228, 228, 228, 228, 238, 238, 238, 238, 264, 264, 264, 264, 299, 299, 299, 299, 327, 327, 327, 327, 349, 349, 349, 349, 408, 408, 408, 408, 437, 437, 437, 437, 544, 544, 544, 544, 582, 582, 582, 582, 652, 652, 652, 652, 674, 674, 674, 674, 691, 691, 691, 691, 959, 959, 959, 959, 1241, 1241, 1241, 1241, 1304, 1304, 1304, 1304]}, "dispersion_cm-1": {"(ζ, 0, 0)": {"ζ = 0": [0, 0, 0, 84, 88, 100, 101, 106, 106, 107, 107, 124, 129, 147, 152, 157, 160, 161, 195, 207, 208, 210, 219, 222, 224, 229, 244, 248, 255, 256, 287, 314, 315, 315, 320, 321, 329, 332, 335, 335, 343, 353, 371, 374, 383, 394, 408, 410, 416, 440, 456, 459, 509, 511, 544, 558, 561, 572, 582, 605, 646, 647, 650, 654, 658, 663, 678, 690, 692, 693, 710, 717, 951, 957, 963, 964, 1222, 1228, 1231, 1232, 1252, 1286, 1324, 1347], "ζ = 1/4*": [40, 42, 45, 86, 88, 97, 98, 99, 103, 105, 120, 121, 123, 149, 150, 158, 160, 162, 199, 207, 208, 209, 214, 217, 220, 235, 236, 243, 257, 265, 282, 302, 315, 322, 323, 324, 326, 330, 334, 339, 345, 358, 372, 377, 380, 397, 402, 409, 410, 424, 457, 464, 518, 519, 541, 561, 564, 565, 578, 599, 648, 649, 655, 656, 658, 669, 675, 689, 689, 690, 712, 717, 952, 956, 964, 964, 1223, 1227, 1231, 1232, 1257, 1281, 1326, 1343], "ζ = 1/2": [71, 71, 71, 71, 82, 82, 100, 100, 107, 107, 113, 113, 137, 137, 159, 159, 159, 159, 208, 208, 208, 208, 215, 215, 215, 215, 242, 242, 269, 269, 282, 282, 319, 319, 323, 323, 328, 328, 334, 334, 363, 363, 375, 375, 388, 388, 403, 403, 407, 407, 462, 462, 533, 533, 538, 538, 570, 570, 583, 583, 649, 649, 658, 658, 666, 666, 680, 680, 687, 687, 715, 715, 954, 954, 964, 964, 1225, 1225, 1232, 1232, 1270, 1270, 1333, 1333]}, "(0, ζ, 0)": {"ζ = 0": [0, 0, 0, 84, 88, 100, 101, 101, 106, 107, 107, 120, 124, 129, 152, 157, 160, 164, 195, 208, 210, 212, 219, 223, 224, 229, 241, 244, 254, 256, 287, 305, 314, 315, 320, 321, 324, 329, 332, 335, 343, 353, 371, 374, 383, 394, 407, 410, 425, 432, 440, 459, 509, 511, 544, 558, 561, 572, 588, 608, 646, 646, 647, 650, 654, 666, 678, 690, 692, 693, 694, 717, 951, 956, 963, 964, 1222, 1228, 1231, 1252, 1282, 1286, 1336, 1347], "ζ = 1/4*": [47, 48, 80, 83, 93, 94, 104, 107, 115, 118, 123, 127, 129, 131, 140, 153, 163, 175, 185, 197, 216, 217, 228, 228, 228, 232, 235, 249, 252, 253, 286, 300, 304, 306, 313, 315, 317, 319, 330, 335, 348, 350, 362, 367, 395, 397, 410, 412, 416, 419, 449, 455, 520, 534, 543, 556, 570, 579, 581, 604, 645, 646, 647, 653, 660, 669, 675, 688, 690, 692, 692, 708, 953, 958, 962, 963, 1228, 1235, 1236, 1249, 1288, 1293, 1328, 1335], "ζ = 1/2": [73, 73, 88, 88, 93, 93, 112, 112, 117, 117, 122, 122, 146, 146, 150, 150, 176, 176, 193, 193, 208, 208, 232, 232, 242, 242, 244, 244, 255, 255, 277, 277, 286, 286, 312, 312, 313, 313, 327, 327, 358, 358, 361, 361, 399, 399, 401, 401, 417, 417, 455, 455, 542, 542, 550, 550, 573, 573, 595, 595, 647, 647, 648, 648, 670, 670, 678, 678, 691, 691, 694, 694, 957, 957, 961, 961, 1236, 1236, 1244, 1244, 1308, 1308, 1312, 1312]}, "(0, 0, ζ)": {"ζ = 0": [0, 0, 0, 84, 88, 100, 101, 101, 107, 107, 111, 120, 124, 129, 152, 157, 160, 161, 198, 207, 208, 210, 219, 222, 224, 229, 241, 244, 254, 270, 287, 305, 314, 320, 320, 321, 324, 329, 332, 335, 343, 344, 353, 371, 374, 394, 408, 410, 425, 440, 442, 485, 509, 511, 544, 561, 572, 579, 582, 588, 646, 647, 647, 650, 654, 663, 678, 692, 693, 694, 712, 717, 951, 956, 963, 964, 1222, 1228, 1231, 1232, 1252, 1282, 1327, 1347], "ζ = 1/4*": [38, 38, 48, 80, 87, 96, 99, 104, 106, 107, 119, 121, 122, 129, 146, 155, 158, 160, 200, 207, 207, 207, 210, 216, 224, 231, 232, 243, 267, 273, 286, 305, 310, 319, 322, 324, 325, 330, 335, 336, 339, 341, 361, 377, 383, 391, 406, 408, 410, 430, 454, 479, 515, 519, 540, 550, 577, 580, 582, 586, 645, 646, 649, 652, 653, 661, 681, 690, 692, 693, 714, 718, 953, 957, 962, 963, 1223, 1229, 1230, 1232, 1257, 1279, 1329, 1344], "ζ = 1/2": [64, 64, 70, 70, 86, 86, 100, 100, 113, 113, 114, 114, 132, 132, 141, 141, 160, 160, 203, 203, 207, 207, 211, 211, 217, 217, 239, 239, 279, 279, 290, 290, 316, 316, 326, 326, 329, 329, 336, 336, 337, 337, 380, 380, 383, 383, 407, 407, 408, 408, 469, 469, 531, 531, 532, 532, 580, 580, 582, 582, 645, 645, 651, 651, 657, 657, 686, 686, 691, 691, 717, 717, 957, 957, 960, 960, 1226, 1226, 1230, 1230, 1269, 1269, 1336, 1336]}}, "density_of_states": {"bin_width_cm-1": 100, "percent_of_modes": [7, 16, 15, 16, 7, 9, 13, 1, 0, 5, 0, 0, 7, 2]}, "mean_frequency_cm-1": 467, "mean_frequency_by_element_cm-1": {"Ga": 235, "Sn": 132, "B": 892, "O": 503}, "debye_temperature_of_the_mean_frequency_K": 896, "widest_gap_cm-1": 258, "branch_groups": [{"branches": 52, "range_cm-1": [0, 485], "kinetic_energy_percent": {"O": 51, "Sn": 23, "Ga": 22}}, {"branches": 8, "range_cm-1": [509, 608], "kinetic_energy_percent": {"O": 90}}, {"branches": 12, "range_cm-1": [645, 718], "kinetic_energy_percent": {"O": 69, "B": 30}}, {"branches": 4, "range_cm-1": [951, 964], "kinetic_energy_percent": {"O": 99}}, {"branches": 8, "range_cm-1": [1222, 1347], "kinetic_energy_percent": {"B": 74, "O": 26}}], "zero_point_energy_meV_per_atom": 86.9, "vibrational_free_energy_meV_per_atom": {"50 K": 87, "100 K": 85, "200 K": 77, "298 K": 62, "600 K": -15, "1000 K": -170}, "vibrational_entropy_J_per_K_mol_atoms": {"50 K": 1.2, "100 K": 4.4, "200 K": 11.4, "298 K": 17.4, "600 K": 31.1, "1000 K": 42.7}, "isochoric_heat_capacity_J_per_K_mol_atoms": {"50 K": 2.7, "100 K": 7.0, "200 K": 13.2, "298 K": 16.9, "600 K": 21.8, "1000 K": 23.6}, "isochoric_specific_heat_at_298_K_J_per_g_K": 0.449, "mean_on_site_force_constant_N_per_m": {"Ga": 292, "Sn": 163, "B": 608, "O": 309}, "rms_displacement_along_one_axis_at_298_K_Å": {"Ga": 0.07, "Sn": 0.08, "B": 0.074, "O": 0.081}, "rms_displacement_along_one_axis_at_0_K_Å": {"Ga": 0.037, "Sn": 0.036, "B": 0.051, "O": 0.054}, "rms_displacement_by_axis_at_298_K_Å": {"Ga": {"a": 0.078, "b": 0.057, "c": 0.072}, "Sn": {"a": 0.085, "b": 0.08, "c": 0.074}, "B": {"a": 0.078, "b": 0.065, "c": 0.078}, "O": {"a": 0.091, "b": 0.067, "c": 0.085}}}, "structure": {"cell": {"a": 7.317, "b": 5.842, "c": 7.918}, "sites": [["Ga", "4a", 0, 0, 0], ["Sn", "4c", 0.0953, 0.25, 0.3589], ["B", "4c", 0.278, 0.25, 0.7699], ["O", "4c", 0.1655, 0.25, 0.908], ["O", "4c", 0.4018, 0.25, 0.3738], ["O", "8d", 0.1637, 0.5456, 0.2001]], "relaxed_in": "r²SCAN", "starting_structure": "a guess, made by putting other elements into another crystal's structure, and relaxing or resizing it with learned potentials"}, "ground_state": {"method": "r²SCAN", "program": "dft", "energy_above_hull_meV_per_atom": 0, "magnetic_order": "none"}, "notes_on_the_results": {"notes": ["The optical frequencies at Γ are without the shift of the longitudinal modes, which takes none above the highest.", "The zone's boundary is listed only where a wave doubles the cell. The softest mode there has 42% of its kinetic energy on Sn, 35% on Ga and 21% on O. Ga moves furthest."]}, "run_times": {"this_property": ["r²SCAN single point (28 atoms, 64 k-points): 32 s on 4 vCPUs (AMD EPYC).", "r²SCAN single point, 114 runs: from 9 s (28 atoms, 64 k-points) to 43 s (56 atoms, 32 k-points) on 16 vCPUs, summing to 50 min.", "r²SCAN DFPT permittivity and Born charges with their ground state (28 atoms, 36 k-points, further k-points of its own for the field's response): 17 s on 16 vCPUs (AMD EPYC).", "phonopy, phonon spectrum and thermal properties from given force constants (28 atoms): 13 s on 4 vCPUs (Intel Xeon).", "phonopy, phonon density of states from given force constants (28 atoms): 4 s on 4 vCPUs (Intel Xeon).", "phonopy, phonon dispersion from given force constants (28 atoms): 2 s on 4 vCPUs (Intel Xeon).", "Together these used 13 vCPU-hours."]}}